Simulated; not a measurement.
{"series": "Pairs of Li on a site of Zn with a defect on a site of Ga in crystalline InGaZnO4 with Ga and Zn ordered, at the charge +1", "what_changes": "the partner", "about": "These values are gathered from the members' own records, and the series may have further members that aren't given here. A pair of members is compared in the methods that have both. The methods disagree on it if two put it in opposite orders, each by more than any stated margin, and it's otherwise too close to tell if one is within that margin. Signs are counted likewise. A percentage is null where the mean size is within the margin. Agreement between methods doesn't show that they're right.", "quantities": [{"quantity": "the relaxation volume with the Fermi level tied to the conduction band's edge, in Å³", "methods_and_checks": ["Plane-wave PAW DFT, from supercells' stresses, with each method on its own lattice. Against measurements, and as a share of their mean size, HSE06 missed the volumes of 12 dopants in Si, Ge, GaAs and diamond by 20% on average, the pressure shifts of 16 levels in Si, Ge, GaAs and InP by 19%, and the traceless dipoles of 6 defects in Si and diamond by 26%, with every clear sign right. Most of those levels' shifts are largely the band's own. No other host was checked, and so no oxide or nitride."], "members": [{"member": "Si on a site of Ga", "HSE06": 2.8, "DD-r²SCAN": 2.6, "HSEsol": 2.1}, {"member": "Sn on a site of Ga", "HSE06": 12.3, "DD-r²SCAN": 12.2, "HSEsol": 11.6}, {"member": "Zn on a site of Ga", "HSE06": 15.4, "DD-r²SCAN": 14.4, "HSEsol": 14.2}], "agreement": {"margin": 0.7, "all methods": {"on_each_member's_sign": {"agree": 3, "disagree": 0}, "on_each_pair's_order": {"agree": 3, "disagree": 0}}, "DD-r²SCAN against HSE06": {"on_each_member's_sign": {"agree": 3, "disagree": 0}, "on_each_pair's_order": {"agree": 3, "disagree": 0}, "mean_difference": -0.433, "mean_absolute_difference_as_percent_of_the_mean_size": 4.3, "mean_absolute_difference_in_changes_between_members_as_percent_of_their_mean_size": 7.1}, "HSEsol against HSE06": {"on_each_member's_sign": {"agree": 3, "disagree": 0}, "on_each_pair's_order": {"agree": 3, "disagree": 0}, "mean_difference": -0.867, "mean_absolute_difference_as_percent_of_the_mean_size": 8.5, "mean_absolute_difference_in_changes_between_members_as_percent_of_their_mean_size": 4.0}}}]}